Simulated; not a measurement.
{"formula": "RbCmW2O8", "space_group": "C2/c", "property": "effective masses", "method": {"name": "r²SCAN without spin–orbit coupling or phonons, as the bare bands' conductivity masses, averaged over each edge's carriers at 300 K", "program": "The DFT code and BoltzTraP2 26.3.1"}, "notes": ["A carrier's mass is the harmonic mean over directions.", "The distance to the next band is the least at one k-point, among the states within 0.1 eV of the edge.", "The moments are held in their order, which a real crystal may have lost at 300 K. Another order, even of nearly the same energy, can halve or double a heavy mass.", "In reality an actinide's 5f bands are much changed by spin–orbit coupling and by correlation, which are left out, so the figures for any edge that is made of them are only a rough guide.", "Coordinates of k are in the reciprocal axes of the conventional cell.", "The remaining notes are on the crystal's structure and ground state.", "Nearly all the compounds of Cm from which the hull is built are copies of like elements' compounds, so a missing competing phase is likelier than usual.", "In a wide-gap oxide of Ti, V, Nb, Ta, Mo or W, the gap in r²SCAN is typically 0 to 15% below the measured edge of absorption, by our tests.", "With spin–orbit coupling a gap in r²SCAN is usually too narrow, so it needn't be nearer the real one than the gap without.", "r²SCAN can choose the wrong magnetic order, or give one to a crystal that really has none."], "caution": "Some of these results are doubtful; see the notes after them.", "values": {"electron_mass_mₑ": 4.0, "electron_masses_by_direction_mₑ": {"at 20° from a": 2.5, "at 20° from the normal to the ab plane": 3.3, "along b": 32}, "electron_density_of_states_mass_mₑ": 6.4, "effective_density_of_conduction_states_at_300_K_per_cm3": 4e+20, "conduction_bottom_at": "near k = (0, 0.5, 0)", "distance_to_the_next_conduction_band_of_its_spin_eV": 0.07, "hole_mass_mₑ": 19, "hole_masses_by_direction_mₑ": {"at 6° from a": 13, "along b": 19, "at 6° from the normal to the ab plane": 36}, "hole_density_of_states_mass_mₑ": 21, "effective_density_of_valence_states_at_300_K_per_cm3": 2.5e+21, "valence_top_at": "zone-boundary point k = (0.5, 0.5, 0)", "distance_to_the_next_valence_band_of_its_spin_eV": 0.0}, "structure": {"cell": {"a": 10.807, "b": 10.636, "c": 7.65, "beta": 130.58}, "sites": [["Rb", "4e", 0, 0.1979, 0.25], ["Cm", "4e", 0, 0.7733, 0.25], ["W", "8f", 0.1929, 0.4992, 0.732], ["O", "8f", 0.0241, 0.3941, 0.9742], ["O", "8f", 0.1319, 0.0772, 0.6933], ["O", "8f", 0.1873, 0.4303, 0.4373], ["O", "8f", 0.2298, 0.1563, 0.1352]], "relaxed_in": "r²SCAN", "starting_structure": "a guess, made by putting other elements into another crystal's structure, with its cell estimated from like compounds, by learned potentials and a fit to DFT's volumes"}, "ground_state": {"method": "r²SCAN", "program": "dft", "energy_above_hull_meV_per_atom": 0, "magnetic_order": "antiferromagnetic"}, "notes_on_the_results": {"notes": ["HSE06 puts the valence top at zone-boundary point k = (0, 0, 0.5), so the holes' masses may differ from these."], "on_the_method": {"known_error": "We have no test on magnets or on bands as narrow as its electrons' and holes', whose masses depend strongly on the functional, and whose real carriers often hop as small polarons."}}, "run_times": {"this_property": ["r²SCAN single point with band energies, 6 runs (24 atoms, 5×5×5 k-mesh, spin-polarised): from 92 s (bands at 2 k-points) to 6.5 min (bands at 320 k-points) on 16 vCPUs, summing to 24 min.", "BoltzTraP2, band interpolation and Boltzmann transport (24 atoms, 24 bands, 479 irreducible k-points): 11 s on 4 vCPUs (Intel Xeon).", "Together these used 6.4 vCPU-hours."]}}